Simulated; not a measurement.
{"material": "Pbcn W₂C(010) on P2₁2₁2₁ Ag₂GeO₃(010)", "family": "metals on semiconductors and insulators", "design": {"substrate": "Ag2GeO3", "film": "W2C", "fit": 1}, "method": "One abrupt interface between two stoichiometric slabs in vacuum, at 0 K, with the film strained to the substrate. Indices are on the axes of each space group's standard setting. Each crystal was relaxed beforehand in r²SCAN+rVV10 in VASP. The learned potential PET-MAD ranked its faces and endings, and with D3 chose the arrangement, and but for magnetic metals and some other magnets set the film's thinning and inner displacements and each slab's far face, which DFT holds as they are. r²SCAN+rVV10 in our DFT code (PAW, 480 eV, dipole correction) relaxed up to 6 Å on each side of the interface, and the same atoms of each slab alone, for up to three pairs of endings. The values are those of the pair with the highest work of separation less the cost of its two cuts, which is the potential's less what the bare slabs gain in DFT. Band edges are those of the unstrained bulk crystals in HSE06, plus any spin–orbit shift from r²SCAN in VASP, lined up by the atoms' potentials in each slab's middle, and followed to the interface along any field there.", "check_against_measurements": {"summary": "The barriers were compared with published measurements on 249 pairs, whatever face was measured and with a pair's two barriers related by its measured gap, and were 0.45 eV off for electrons and 0.53 for holes (root mean square), with the largest misses on wide gaps. Their differences between two substrates under one metal beat predicting none, though for electrons only narrowly without the gaps of over 5 eV, but those between two metals on one substrate didn't: they were 0.44 eV off against 0.38, though 70% of those measured at 0.2 eV or more had the right sign. The works were compared with those of 62 pairs, mostly from liquid drops on ceramics or glass and then raised by 28% (the median by which the solid metals' calculated surface energies exceed their liquids' measured surface tensions), and were 0.76 J/m² too high on average, most of all on nitrides, SiC and diamond, and their differences were worse than predicting none (1.04 against 0.54 J/m²). The dipole is unchecked. Where two metals' barriers were calculated to differ by 0.65 eV or more, the measured difference was typically a third of that, so a ranking of metals is the calculation's, and may not hold in real contacts. The 25 electron barriers that were calculated at 0.6 eV or less, with 1.5 eV or more for holes, were 0.5 eV too low on average. About a fifth of the library was added after this comparison: most of its magnets, ordered alloys and semimetals, every crystal of over 24 atoms, and those with Pr, Nd or a noble gas. Eleven electron barriers with those metals, seven of them Cr's, were then 0.77 eV off, or 0.43 without Cr on BN, which was 2.2 eV too low. Three more were stopped unfinished.", "properties": {"electron barrier": {"bar": "missed, with an error in a change of substrate of 0.63 eV, against a bar of 0.40 and 1.31 for predicting no change", "least_change_taken_as_resolved": "0.65 eV"}, "hole barrier": {"bar": "missed, with an error in a change of substrate of 0.80 eV, against a bar of 0.40 and 1.71 for predicting no change", "least_change_taken_as_resolved": "0.8 eV"}}, "failed": {"a barrier's change between two metals on one substrate": "an error of 0.44 eV, against a bar of 0.40 and 0.38 for predicting no change", "work of separation": "an error in a change of 1.04 J/m², against a bar of 0.45 and 0.54 for predicting no change"}}, "known_limit": "Against measurements of liquid metals on crystals with a gap, this method's works of separation did worse than predicting no change. They are those of ideal, clean faces, and can be many times the measured ones, above all on diamond, SiC and nitrides.", "warnings": ["Nothing tests how far the two crystals would react in time, or whether this interface could be grown. Other faces, endings or oxygen contents can give very different values."], "caution": "Some of these results are doubtful; see the notes after them.", "substrate": {"formula": "Ag2GeO3", "space_group": "P2_12_12_1", "lattice_lengths_A": [4.652, 6.931, 10.489], "face": "(010)", "cells_in_the_ending": 1, "outer_planes_before_relaxing": "GeO₂, Ag₂O at 0.4 Å, Ag₂GeO at 2.0 Å, O₂ at 2.3 Å", "on_the_relaxed_bare_face": "each element's outermost atom lies at a depth of 0.0 Å for O, 0.4 Å for Ag and 0.5 Å for Ge", "hse06_gap_eV": 1.24, "r2scan_rvv10_gap_without_spin_orbit_coupling_eV": 0.4, "spin_orbit_coupling_included": true, "bare_ionisation_energy_eV": 6.34, "bare_electron_affinity_eV": 5.1}, "film": {"formula": "W2C", "space_group": "Pbcn", "lattice_lengths_A": [4.705, 6.063, 5.194], "face": "(010)", "cells_in_the_ending": 1, "outer_planes_before_relaxing": "W₂C, W₂C at 1.5 Å", "on_the_relaxed_bare_face": "each element's outermost atom lies at a depth of 0.0 Å for C and 0.3 Å for W", "note": "The lattice lengths are the unstrained crystal's, and the bare levels the strained film's.", "bare_work_function_eV": 4.46}, "fit": "2 cells of W₂C(010) on 1 of Ag₂GeO₃(010), with [100] along [100], in 48.8 Å² and 132 atoms; the film is strained by +1.0% and −1.1% in the plane and +0.3% along its normal", "values": {"electron_barrier_eV": 0.14, "hole_barrier_eV": 1.1, "work_of_separation_J_per_m2": 3.29, "shortest_distance_across_A": 1.93, "interface_dipole_eV": -0.78}, "standard_errors": {"electron_barrier_eV": 0.2, "hole_barrier_eV": 0.2, "interface_dipole_eV": 0.2}, "definitions": {"electron_barrier_eV": "The substrate's conduction edge less the Fermi level.", "hole_barrier_eV": "The Fermi level less the substrate's valence edge.", "work_of_separation_J_per_m2": "The energy to part the interface into two relaxed slabs, with the film still strained.", "shortest_distance_across_A": "The shortest distance between an atom of the substrate and one of the film.", "interface_dipole_eV": "How far joining raises the film's levels against the substrate's, from where a common vacuum level puts them.", "standard_errors": "Rough allowances for tied endings, a field in a slab, charge in r²SCAN's bands or a semimetal's gap on the k-mesh. They aren't statistical, and leave out the method's own error."}, "search": ["the learned potential PET-MAD, with D3's dispersion, relaxed 64 placings of 4 pairs of endings, and has a work of separation of 3.33 J/m² for this one", "Ag₂GeO₃ ends, before relaxing and in one cell of its face, in GeO₂, Ag₂O at 0.4 Å, Ag₂GeO at 2.0 Å, O₂ at 2.3 Å", "W₂C ends, before relaxing and in one cell of its face, in W₂C, W₂C at 1.5 Å"], "other_endings": ["in the same DFT with W₂C ending in W₂C, W₂C at 1.6 Å, which ranks 0.33 J/m² behind: electron barrier −0.20 eV, hole barrier 1.44 eV, dipole −0.13 eV and work of separation 2.95 J/m², with a bare work function of 4.77 eV for W₂C and W–O nearest across (its joined cell's furthest atom, of Ag, moved 1.12 Å; less sure, for charge in r²SCAN's own bands and a negative barrier)", "in the same DFT with Ag₂GeO₃ ending in AgO, AgGeO at 1.7 Å, O at 1.9 Å (the cut goes through a plane of Ag₂GeO₂, and leaves it partly filled, with AgO), which ranks 0.50 J/m² behind: electron barrier 0.27 eV, hole barrier 0.97 eV, dipole −1.30 eV and work of separation 2.75 J/m², with a bare ionisation energy of 6.73 eV for Ag₂GeO₃ and W–O nearest across (its joined cell's furthest atom, of Ag, moved 1.66 Å; less sure, for charge in r²SCAN's own bands, a rearranged joined cell and the start of a reaction or of mixing)"], "bonding": "shortest distance across 1.93 Å (W–O, the film's atom first); contacts within 1.17 times their covalent radii and 0.7 Å of both atoms' shortest: W–O 8.2 per nm² at 1.93–1.95 Å, C–Ag 4.1 per nm² at 2.33–2.53 Å", "structure": {"cell_A": [[4.652, 0.0, 0.0], [0.0, 10.489, 0.0], [0.0, 0.0, 50.4]], "symbols": "O O Ge Ag Ag O O Ag Ag Ge O O O O Ge Ag Ag O O Ag Ag Ge O O O O Ge Ag Ag O O Ag Ag Ge O O O O Ge Ag Ag O O Ag Ag Ge O O O O Ge Ag Ag O O Ag Ag Ge O O O O Ge Ag Ag O O Ag Ag Ge O O O O Ge Ag Ag O O Ag Ag Ge O O W W C C W W W W C C W W W W C C W W W W C C W W W W C C W W W W C C W W W W C C W W W W C C W W", "substrate_atoms": 84, "positions_from_the_learned_potential_A": [[1.61, 6.22, 7.42], [1.63, 3.17, 7.48], [2.19, 4.72, 7.94], [2.8, 1.4, 7.78], [2.66, 8.11, 7.85], [3.82, 10.03, 8.02], [3.38, 4.7, 9.19], [0.12, 2.85, 9.33], [4.41, 6.55, 9.42], [0.04, 9.82, 9.51], [0.91, 8.33, 9.65], [1.2, 0.67, 9.81], [3.56, 9.87, 10.9], [3.23, 2.21, 11.08], [2.39, 0.69, 11.17], [1.97, 3.94, 11.22], [2.28, 7.65, 11.31], [0.73, 5.64, 11.5], [1.64, 0.41, 12.69], [0.09, 2.37, 12.82], [0.42, 9.17, 12.96], [4.55, 5.92, 12.98], [3.72, 7.46, 13.06], [3.37, 4.61, 13.27], [1.04, 5.88, 14.36], [1.4, 3.03, 14.57], [2.22, 4.57, 14.64], [2.75, 1.32, 14.66], [2.41, 8.12, 14.81], [3.96, 10.08, 14.93], [3.01, 4.83, 16.16], [4.56, 2.88, 16.28], [4.23, 6.56, 16.43], [0.11, 9.82, 16.45], [0.93, 8.27, 16.52], [1.29, 0.64, 16.73], [3.61, 9.85, 17.82], [3.25, 2.22, 18.04], [2.43, 0.67, 18.11], [1.9, 3.93, 18.13], [2.24, 7.61, 18.27], [0.69, 5.66, 18.4], [1.64, 0.41, 19.62], [0.09, 2.37, 19.75], [0.42, 9.17, 19.89], [4.55, 5.92, 19.91], [3.72, 7.46, 19.99], [3.37, 4.61, 20.2], [1.04, 5.88, 21.29], [1.4, 3.03, 21.5], [2.22, 4.57, 21.58], [2.75, 1.32, 21.59], [2.41, 8.12, 21.74], [3.96, 10.08, 21.86], [3.01, 4.83, 23.09], [4.56, 2.88, 23.21], [4.23, 6.56, 23.36], [0.11, 9.82, 23.38], [0.93, 8.27, 23.45], [1.29, 0.64, 23.66], [3.61, 9.85, 24.75], [3.25, 2.22, 24.97], [2.43, 0.67, 25.04], [1.9, 3.93, 25.06], [2.24, 7.61, 25.21], [0.69, 5.66, 25.33], [1.6, 0.37, 26.52], [0.06, 2.46, 26.67], [0.44, 9.11, 26.82], [4.54, 5.88, 26.85], [3.72, 7.43, 26.99], [3.26, 4.65, 27.01], [0.95, 5.78, 28.3], [1.4, 3.04, 28.39], [2.33, 4.55, 28.59], [2.67, 1.27, 28.39], [2.41, 8.05, 28.75], [4.1, 10.17, 28.69], [1.34, 4.42, 31.14], [4.27, 2.81, 29.89], [3.98, 5.83, 30.1], [4.63, 10.09, 30.33], [0.93, 8.41, 30.46], [1.61, 0.48, 30.6], [2.68, 8.01, 42.64], [0.22, 5.93, 42.64], [1.46, 9.59, 42.98], [1.45, 6.97, 41.4], [0.2, 8.69, 41.41], [2.71, 0.0, 41.41], [0.33, 6.1, 39.81], [2.58, 7.83, 39.81], [3.78, 9.59, 39.82], [3.78, 6.97, 38.34], [2.58, 10.47, 38.34], [0.33, 8.71, 38.34], [2.66, 7.86, 36.79], [0.25, 6.08, 36.8], [1.46, 9.59, 36.77], [1.46, 6.98, 35.34], [0.25, 8.73, 35.29], [2.67, 10.43, 35.25], [0.32, 6.09, 33.83], [2.54, 7.87, 33.75], [3.79, 9.57, 33.62], [3.7, 6.88, 32.19], [2.59, 0.24, 32.23], [0.33, 8.4, 32.3], [2.68, 2.76, 42.64], [0.22, 0.68, 42.64], [1.46, 4.35, 42.98], [1.45, 1.72, 41.4], [0.2, 3.44, 41.41], [2.71, 5.25, 41.41], [0.33, 0.86, 39.81], [2.58, 2.59, 39.81], [3.78, 4.35, 39.82], [3.78, 1.73, 38.34], [2.58, 5.23, 38.34], [0.33, 3.47, 38.34], [2.65, 2.6, 36.79], [0.26, 0.83, 36.78], [1.46, 4.34, 36.8], [1.46, 1.7, 35.32], [0.25, 3.46, 35.33], [2.66, 5.22, 35.33], [0.35, 0.81, 33.77], [2.58, 2.57, 33.78], [3.76, 4.35, 33.74], [3.86, 1.79, 32.15], [2.47, 5.32, 32.45], [0.4, 3.36, 32.49]], "relaxed_positions_A": [[1.61, 6.22, 7.42], [1.63, 3.17, 7.48], [2.19, 4.72, 7.94], [2.8, 1.4, 7.78], [2.66, 8.11, 7.85], [3.82, 10.03, 8.02], [3.38, 4.7, 9.19], [0.12, 2.85, 9.33], [4.41, 6.55, 9.42], [0.04, 9.82, 9.51], [0.91, 8.33, 9.65], [1.2, 0.67, 9.81], [3.56, 9.87, 10.9], [3.23, 2.21, 11.08], [2.39, 0.69, 11.17], [1.97, 3.94, 11.22], [2.28, 7.65, 11.31], [0.73, 5.64, 11.5], [1.64, 0.41, 12.69], [0.09, 2.37, 12.82], [0.42, 9.17, 12.96], [4.55, 5.92, 12.98], [3.72, 7.46, 13.06], [3.37, 4.61, 13.27], [1.04, 5.88, 14.36], [1.4, 3.03, 14.57], [2.22, 4.57, 14.64], [2.75, 1.32, 14.66], [2.41, 8.12, 14.81], [3.96, 10.08, 14.93], [3.01, 4.83, 16.16], [4.56, 2.88, 16.28], [4.23, 6.56, 16.43], [0.11, 9.82, 16.45], [0.93, 8.27, 16.52], [1.29, 0.64, 16.73], [3.61, 9.85, 17.82], [3.25, 2.22, 18.04], [2.43, 0.67, 18.11], [1.9, 3.93, 18.13], [2.24, 7.61, 18.27], [0.69, 5.66, 18.4], [1.64, 0.41, 19.62], [0.09, 2.37, 19.75], [0.42, 9.17, 19.89], [4.55, 5.92, 19.91], [3.72, 7.46, 19.99], [3.37, 4.61, 20.2], [1.04, 5.88, 21.29], [1.4, 3.03, 21.5], [2.22, 4.57, 21.58], [2.75, 1.32, 21.59], [2.41, 8.12, 21.74], [3.96, 10.08, 21.86], [3.01, 4.83, 23.09], [4.56, 2.88, 23.21], [4.23, 6.56, 23.36], [0.11, 9.82, 23.38], [0.93, 8.27, 23.45], [1.29, 0.64, 23.66], [3.61, 9.85, 24.75], [3.25, 2.22, 24.97], [2.43, 0.67, 25.04], [1.9, 3.93, 25.06], [2.24, 7.61, 25.21], [0.69, 5.66, 25.33], [1.6, 0.39, 26.52], [0.08, 2.45, 26.68], [0.43, 9.12, 26.82], [4.53, 5.89, 26.84], [3.71, 7.44, 26.99], [3.28, 4.64, 27.0], [0.96, 5.82, 28.28], [1.43, 3.07, 28.41], [2.33, 4.6, 28.58], [2.66, 1.29, 28.38], [2.39, 8.06, 28.77], [4.08, 10.19, 28.68], [1.35, 4.38, 31.15], [4.27, 2.8, 29.88], [3.96, 5.81, 30.13], [4.62, 10.19, 30.33], [0.9, 8.5, 30.47], [1.59, 0.53, 30.58], [2.68, 7.98, 42.66], [0.21, 5.9, 42.66], [1.45, 9.57, 42.99], [1.45, 6.94, 41.42], [0.19, 8.66, 41.43], [2.7, -0.02, 41.43], [0.32, 6.08, 39.83], [2.57, 7.81, 39.83], [3.78, 9.56, 39.84], [3.77, 6.94, 38.36], [2.57, 10.44, 38.35], [0.33, 8.68, 38.36], [2.64, 7.82, 36.81], [0.26, 6.07, 36.81], [1.45, 9.56, 36.78], [1.46, 6.96, 35.33], [0.24, 8.72, 35.29], [2.65, 10.4, 35.25], [0.3, 6.08, 33.85], [2.52, 7.84, 33.73], [3.77, 9.55, 33.61], [3.72, 6.85, 32.2], [2.6, 0.22, 32.21], [0.32, 8.42, 32.31], [2.68, 2.74, 42.66], [0.21, 0.66, 42.66], [1.45, 4.32, 42.99], [1.45, 1.7, 41.42], [0.19, 3.41, 41.43], [2.7, 5.22, 41.43], [0.32, 0.83, 39.83], [2.57, 2.56, 39.83], [3.78, 4.32, 39.84], [3.77, 1.7, 38.36], [2.57, 5.2, 38.35], [0.33, 3.44, 38.36], [2.64, 2.56, 36.81], [0.26, 0.81, 36.81], [1.45, 4.31, 36.8], [1.44, 1.68, 35.32], [0.24, 3.44, 35.34], [2.66, 5.21, 35.34], [0.34, 0.77, 33.77], [2.59, 2.52, 33.8], [3.74, 4.31, 33.75], [3.86, 1.78, 32.15], [2.49, 5.29, 32.46], [0.39, 3.35, 32.49]], "largest_force_eV_per_A": 0.073}, "notes_on_the_results": {"warnings": ["The Fermi level has reached r²SCAN's own conduction band, whose carriers hold it back, so the barriers are less sure. The edges are read just behind the relaxed atoms.", "The joined cell has rearranged, moving an atom of O in Ag₂GeO₃ by 2.1 Å, and another search could end elsewhere.", "The crystals have begun to react or mix, and the values include that. These atoms have lost at least half of their shortest bonds to their own crystal, and are bonded to the other: 1 O of Ag₂GeO₃ (from Ge to W)."]}, "run_times": ["structure search with the learned potential PET-MAD and D3 (132 atoms): 311 s on 16 vCPUs (Intel Xeon).", "r²SCAN+rVV10 potentials and edges of a bulk crystal in our DFT code (24 atoms): 10 s on 16 vCPUs (AMD EPYC).", "HSE06 band edges of a bulk crystal in our DFT code (24 atoms): 21 s on 60 vCPUs (AMD EPYC).", "r²SCAN+rVV10 relaxation of a slab in our DFT code, 7 runs (48 to 132 atoms): 65 to 537 s each on 16 vCPUs (AMD EPYC).", "r²SCAN+rVV10 single point of a slab in our DFT code, 3 runs (132 atoms): 242 to 435 s each on 60 vCPUs (AMD EPYC, Intel Xeon).", "r²SCAN+rVV10 single point of a slab in our DFT code, 4 runs (48 to 84 atoms): 38 to 226 s each on 16 vCPUs (AMD EPYC)."]}